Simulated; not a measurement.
{"material": "amorphous Si₄₇Y₄₁Al₁₂ oxynitride with 37% N", "family": "silicate, aluminate and oxynitride glasses", "design": {"Al": 12, "Mg": 0, "Sr": 0, "La": 0, "Y": 41, "Sc": 0, "Ta": 0, "Ti": 0, "nitrogen": 37}, "nominal_atomic_percent": {"Si": 19.07, "Y": 16.64, "Al": 4.87, "O": 37.43, "N": 21.98}, "method": "One small cell of this glass, which a learned potential quenched from the melt. r²SCAN in the DFT code relaxed the atoms without spin, in a cell whose volume the potential had set, and HSE06 was run on the result. A gap lies between a cell's highest filled and lowest empty levels at Γ, so tail and defect states count. The formation energy is from the elements' crystals and O₂ and N₂ molecules, with no correction. The quench is many orders of magnitude faster than any real melt's, and the glass has no hydrogen or pores, so a deposited film may be denser or lighter. This composition may crystallise, unmix or lose nitrogen when it is really melted.", "check_against_measurements": "None of these values has been checked against measurements.", "atoms_in_the_cell": {"Al": 3, "N": 18, "O": 29, "Si": 16, "Y": 13}, "shows_crystalline_order": false, "formation_energy_ev_per_atom": -2.516, "r2scan_gap_ev": 3.608, "hse06_gap_ev": 4.446, "relaxation": {"converged": true, "steps": 7, "energy_change_ev": -0.14, "largest_force_left_ev_per_angstrom": 0.052}, "structure_from_the_learned_potential": {"cubic_cell_side_angstrom": 10.087, "positions_angstrom": {"Al": [[9.854, 5.902, 7.545], [3.664, 0.418, 3.459], [9.958, 3.668, 9.721]], "N": [[6.608, 4.739, 0.785], [6.704, 1.231, 4.918], [2.21, 8.407, 6.362], [8.029, 5.951, 7.729], [3.318, 1.87, 8.947], [6.359, 8.696, 5.976], [9.343, 5.257, 0.732], [4.04, 0.219, 5.341], [4.978, 3.487, 4.551], [7.162, 5.16, 5.163], [1.29, 1.118, 6.204], [8.482, 2.578, 0.173], [7.66, 7.226, 2.023], [5.778, 0.744, 7.627], [1.307, 9.746, 8.642], [0.92, 4.862, 8.561], [5.721, 2.202, 10.075], [0.643, 2.071, 8.768]], "O": [[1.078, 3.533, 1.138], [5.135, 6.153, 3.839], [1.91, 0.834, 0.959], [5.751, 7.469, 8.772], [4.387, 6.725, 1.268], [1.816, 6.024, 0.838], [2.483, 7.242, 8.782], [4.718, 5.741, 6.406], [8.845, 3.469, 6.661], [8.423, 9.917, 2.456], [2.682, 7.02, 3.186], [3.429, 4.514, 2.689], [9.167, 8.308, 4.753], [9.667, 2.062, 3.701], [8.935, 0.346, 7.273], [4.416, 9.727, 9.689], [1.944, 9.677, 3.972], [7.048, 2.795, 2.558], [7.94, 8.917, 0.031], [3.471, 4.747, 9.148], [0.181, 8.394, 1.53], [10.082, 7.641, 7.905], [0.503, 5.323, 3.197], [4.939, 1.535, 2.759], [6.458, 3.791, 7.496], [2.719, 2.135, 3.302], [2.348, 3.894, 5.241], [0.336, 5.758, 5.898], [4.118, 9.269, 2.278]], "Si": [[3.338, 3.444, 4.044], [5.695, 0.264, 5.947], [3.929, 6.129, 2.698], [7.651, 4.649, 6.712], [5.471, 5.045, 5.108], [1.929, 1.031, 9.421], [8.661, 8.588, 1.499], [1.488, 8.266, 7.885], [7.859, 5.736, 1.228], [6.964, 3.015, 0.885], [4.866, 1.078, 9.031], [0.662, 5.093, 1.622], [2.349, 9.982, 5.572], [0.402, 0.803, 7.599], [2.164, 5.692, 9.345], [6.02, 2.258, 3.754]], "Y": [[2.351, 8.411, 1.358], [5.657, 8.485, 0.833], [3.59, 2.659, 1.162], [5.643, 5.284, 8.884], [7.29, 7.302, 4.407], [7.772, 8.257, 7.957], [0.997, 7.314, 4.542], [7.582, 2.026, 8.159], [2.336, 3.305, 7.475], [9.864, 1.448, 1.712], [4.494, 7.893, 6.976], [0.096, 3.826, 4.822], [8.811, 0.382, 4.756]]}}, "structure_relaxed_by_dft": {"cubic_cell_side_angstrom": 10.087, "positions_angstrom": {"Al": [[9.821, 5.925, 7.539], [3.691, 0.356, 3.5], [9.943, 3.663, 9.722]], "N": [[6.602, 4.739, 0.783], [6.727, 1.276, 4.963], [2.208, 8.434, 6.413], [7.993, 5.976, 7.698], [3.314, 1.875, 8.947], [6.412, 8.716, 5.954], [9.329, 5.242, 0.754], [4.071, 0.181, 5.389], [4.972, 3.474, 4.539], [7.196, 5.119, 5.125], [1.311, 1.138, 6.229], [8.462, 2.588, 0.16], [7.655, 7.237, 2.01], [5.78, 0.686, 7.665], [1.255, 9.773, 8.663], [0.875, 4.882, 8.57], [5.714, 2.192, 0.002], [0.642, 2.103, 8.762]], "O": [[1.053, 3.525, 1.141], [5.167, 6.127, 3.776], [1.922, 0.848, 0.962], [5.748, 7.501, 8.747], [4.39, 6.715, 1.232], [1.814, 5.996, 0.857], [2.446, 7.28, 8.852], [4.766, 5.772, 6.333], [8.846, 3.498, 6.675], [8.425, 9.897, 2.466], [2.709, 7.012, 3.171], [3.428, 4.499, 2.671], [9.198, 8.286, 4.724], [9.665, 2.057, 3.69], [8.931, 0.367, 7.261], [4.359, 9.744, 9.743], [1.988, 9.666, 4.017], [7.047, 2.8, 2.558], [7.917, 8.935, 0.051], [3.454, 4.798, 9.079], [0.194, 8.411, 1.473], [10.069, 7.645, 7.924], [0.5, 5.337, 3.209], [4.99, 1.444, 2.789], [6.442, 3.809, 7.486], [2.762, 2.114, 3.308], [2.33, 3.88, 5.232], [0.318, 5.767, 5.899], [4.111, 9.209, 2.308]], "Si": [[3.33, 3.441, 4.044], [5.73, 0.273, 5.964], [3.942, 6.114, 2.666], [7.638, 4.652, 6.703], [5.508, 5.031, 5.045], [1.91, 1.054, 9.427], [8.675, 8.586, 1.491], [1.464, 8.286, 7.924], [7.847, 5.742, 1.237], [6.959, 3.021, 0.886], [4.852, 1.064, 9.044], [0.651, 5.08, 1.636], [2.361, 9.995, 5.611], [0.388, 0.819, 7.605], [2.133, 5.705, 9.347], [6.035, 2.247, 3.755]], "Y": [[2.381, 8.393, 1.333], [5.67, 8.497, 0.807], [3.608, 2.591, 1.2], [5.654, 5.31, 8.883], [7.337, 7.291, 4.402], [7.766, 8.287, 7.95], [1.032, 7.319, 4.569], [7.545, 2.019, 8.144], [2.306, 3.289, 7.476], [9.826, 1.446, 1.699], [4.513, 7.902, 6.896], [0.054, 3.84, 4.808], [8.813, 0.37, 4.759]]}}, "run_times": ["a learned potential's quench at 7 K/ps in LAMMPS, 4 melts to a run, 4 runs (399 to 402 atoms): 4,879 to 5,481 s each on 4 vCPUs (AMD EPYC).", "a learned potential's quench of 6 small cells in LAMMPS (79 atoms): 262 s on 4 vCPUs (AMD EPYC).", "r²SCAN relaxation, 6 runs (79 to 81 atoms): 24 to 118 s each on 16 vCPUs (AMD EPYC, Intel Xeon).", "r²SCAN single point, 6 runs (79 to 81 atoms): 7 to 13 s each on 16 vCPUs (AMD EPYC, Intel Xeon).", "HSE06 single point, 6 runs (79 to 81 atoms): 13 to 30 s each on 16 vCPUs (AMD EPYC, Intel Xeon)."]}